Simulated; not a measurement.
{"material": "R-3m KNdTe₂(10-14) on F-43m AlAs(110)", "family": "junctions of semiconductors and insulators", "design": {"substrate": "AlAs", "film": "KNdTe2", "fit": 1}, "method": "One abrupt interface between two stoichiometric slabs in vacuum, at 0 K, with the film strained to the substrate. Indices are on the axes of each space group's standard setting. Each crystal was relaxed beforehand in r²SCAN+rVV10 in VASP. The learned potential PET-MAD ranked its faces and endings, and with D3 chose the arrangement, and but for magnetic metals and some other magnets set the film's thinning and inner displacements and each slab's far face, which DFT holds as they are. r²SCAN+rVV10 in our DFT code (PAW, 480 eV, dipole correction) relaxed up to 6 Å on each side of the interface, and the same atoms of each slab alone, for up to three pairs of endings. The values are those of the pair with the highest work of separation less the cost of its two cuts, which is the potential's less what the bare slabs gain in DFT. Band edges are those of the unstrained bulk crystals in HSE06, plus any spin–orbit shift from r²SCAN in VASP, lined up by the atoms' potentials in each slab's middle, and followed to the interface along any field there.", "check_against_measurements": {"summary": "The valence offsets were compared with published measurements on 103 pairs, whatever face was measured, and the conduction offsets on 40, many of them derived from measured gaps. They were 0.91 and 0.93 eV off (root mean square). Half of the valence offsets were within 0.38 eV, but 19 missed by over 1 eV, and the worst by 3.9 eV. Sorted afterwards, those with a face that is said to be made neutral by a partly filled plane, or with a warning of a field, did no better than predicting no change, and those with a gap of over 6 eV were about 1.2 eV off. The work and the dipole are unchecked. About a fifth of the library was added after this comparison: most of its magnets, ordered alloys and semimetals, every crystal of over 24 atoms, and those with Pr, Nd or a noble gas.", "properties": {"valence offset": {"bar": "missed, with a mean error in a change of 0.92 eV, against a bar of 0.35 and 1.76 for predicting no change", "least_change_taken_as_resolved": "0.95 eV"}, "conduction offset": {"bar": "missed, with a mean error in a change of 0.70 eV, against a bar of 0.35 and 1.42 for predicting no change", "least_change_taken_as_resolved": "0.95 eV"}}}, "known_limit": "Our DFT code often warns that a k-mesh, which is shifted off Γ, lacks the crystal's symmetry. For 107 bulk crystals with that warning, the HSE06 gaps were within 0.1 eV of VASP's. Its effect on the slabs is untested.", "warnings": ["The 4f electrons of Nd are held in the core, as for a trivalent atom, by pslibrary's PAW files with an added f projector that was set by agreement with VASP.", "In real KNdTe₂, 4f levels can lie inside this gap, which may then be narrower, and neither code has them.", "Nothing tests how far the two crystals would react in time, or whether this interface could be grown. Other faces, endings or oxygen contents can give very different values."], "substrate": {"formula": "AlAs", "space_group": "F-43m", "lattice_lengths_A": [5.667, 5.667, 5.667], "face": "(110)", "cells_in_the_ending": 1, "outer_planes_before_relaxing": "AlAs, AlAs at 2.0 Å", "on_the_relaxed_bare_face": "each element's outermost atom lies at a depth of 0.0 Å for As and 0.7 Å for Al", "hse06_gap_eV": 1.98, "r2scan_rvv10_gap_without_spin_orbit_coupling_eV": 1.76, "spin_orbit_coupling_included": true, "bare_ionisation_energy_eV": 5.74, "bare_electron_affinity_eV": 3.76}, "film": {"formula": "KNdTe2", "space_group": "R-3m", "lattice_lengths_A": [4.596, 4.596, 24.346], "face": "(10-14)", "cells_in_the_ending": 1, "outer_planes_before_relaxing": "KNdTe₂, KNdTe₂ at 3.5 Å", "on_the_relaxed_bare_face": "each element's outermost atom lies at a depth of 0.0 Å for Te, 0.1 Å for K and 0.4 Å for Nd", "note": "The lattice lengths are the unstrained crystal's, and the bare levels the strained film's.", "hse06_gap_eV": 1.59, "r2scan_rvv10_gap_without_spin_orbit_coupling_eV": 1.52, "spin_orbit_coupling_included": true, "bare_ionisation_energy_eV": 4.7, "bare_electron_affinity_eV": 3.11}, "fit": "3 cells of KNdTe₂(10-14) on 6 of AlAs(110), with [20-2-1] along [1-1-1], in 136.3 Å² and 192 atoms; the film is strained by +1.2% and +0.7% in the plane and −0.1% along its normal", "values": {"valence_offset_eV": 0.36, "conduction_offset_eV": -0.04, "work_of_separation_J_per_m2": 0.33, "shortest_distance_across_A": 2.63, "interface_dipole_eV": -0.69, "alignment": "between types I and II, as the two conduction edges are nearly level"}, "standard_errors": {}, "definitions": {"valence_offset_eV": "The film's valence edge less the substrate's.", "conduction_offset_eV": "The film's conduction edge less the substrate's.", "work_of_separation_J_per_m2": "The energy to part the interface into two relaxed slabs, with the film still strained.", "shortest_distance_across_A": "The shortest distance between an atom of the substrate and one of the film.", "interface_dipole_eV": "How far joining raises the film's levels against the substrate's, from where a common vacuum level puts them."}, "search": ["the learned potential PET-MAD, with D3's dispersion, relaxed 32 placings, and has a work of separation of 0.36 J/m² for this one", "AlAs ends, before relaxing and in one cell of its face, in AlAs, AlAs at 2.0 Å", "KNdTe₂ ends, before relaxing and in one cell of its face, in KNdTe₂, KNdTe₂ at 3.5 Å", "the potential has no spin, and was given La in place of Nd"], "other_endings": [], "bonding": "shortest distance across 2.63 Å (Te–As, the film's atom first); contacts within 1.17 times their covalent radii and 0.7 Å of both atoms' shortest: Te–As 0.7 per nm² at 2.63 Å, Te–Al 1.5 per nm² at 2.72–2.76 Å, Nd–As 2.2 per nm² at 3.08–3.30 Å, Nd–Al 1.5 per nm² at 3.11–3.55 Å, K–As 2.2 per nm² at 3.16–3.70 Å, K–Al 0.7 per nm² at 3.72 Å", "structure": {"cell_A": [[8.015, 5.667, 0.0], [-8.015, 11.334, 0.0], [0.0, 0.0, 53.76]], "symbols": "Al As Al As Al As Al As Al As Al As Al As Al As Al As Al As Al As Al As Al As Al As Al As Al As Al As Al As Al As Al As Al As Al As Al As Al As Al As Al As Al As Al As Al As Al As Al As Al As Al As Al As Al As Al As Al As Al As Al As Al As Al As Al As Al As Al As Al As Al As Al As Al As Al As Al As Al As Al As Al As Al As Te K Nd Te Te K Nd Te Te K Nd Te Te K Nd Te Te K Nd Te Te K Nd Te Te K Nd Te Te K Nd Te Te K Nd Te Te K Nd Te Te K Nd Te Te K Nd Te Te K Nd Te Te K Nd Te Te K Nd Te Te K Nd Te Te K Nd Te Te K Nd Te Te K Nd Te Te K Nd Te Te K Nd Te", "substrate_atoms": 108, "positions_from_the_learned_potential_A": [[4.0, 10.91, 7.82], [-2.01, 9.75, 7.14], [-2.0, 8.52, 9.26], [-4.01, 7.09, 9.38], [4.01, 11.32, 11.38], [-2.0, 9.89, 11.34], [-2.0, 8.5, 13.36], [-4.01, 7.08, 13.36], [-4.01, 5.67, 15.37], [-2.0, 9.92, 15.37], [-2.0, 8.5, 17.37], [-4.01, 7.08, 17.37], [4.02, 11.29, 19.28], [-1.99, 9.94, 19.36], [-1.97, 8.54, 21.37], [-3.99, 7.18, 21.18], [3.99, 10.97, 22.59], [-1.97, 9.68, 23.53], [-4.01, 10.91, 7.82], [-2.01, 15.41, 7.14], [-2.0, 14.18, 9.26], [-4.01, 12.76, 9.38], [-4.01, 11.32, 11.38], [-2.0, 15.56, 11.34], [-2.0, 14.17, 13.36], [-4.01, 12.75, 13.36], [-4.01, 11.33, 15.37], [-2.0, 15.58, 15.37], [-2.0, 14.17, 17.37], [-4.01, 12.75, 17.37], [-3.99, 11.36, 19.35], [-1.99, 15.57, 19.43], [-1.97, 14.22, 21.5], [-3.98, 12.8, 21.41], [-3.91, 10.84, 22.8], [5.99, 4.57, 23.55], [-0.0, 16.57, 7.82], [2.0, 4.08, 7.14], [2.0, 2.85, 9.26], [-0.0, 1.43, 9.38], [0.0, 16.99, 11.38], [2.0, 4.22, 11.34], [2.0, 2.83, 13.36], [0.0, 1.42, 13.36], [0.0, 0.0, 15.37], [2.0, 4.25, 15.37], [2.0, 2.83, 17.37], [0.0, 1.42, 17.37], [-0.0, 0.01, 19.38], [2.0, 4.23, 19.37], [2.0, 2.86, 21.39], [0.01, 1.42, 21.44], [-7.7, 11.3, 23.4], [1.95, 4.07, 23.49], [-0.0, 5.24, 7.82], [2.0, 9.75, 7.14], [2.0, 8.52, 9.26], [-0.0, 7.09, 9.38], [0.0, 5.65, 11.38], [2.0, 9.89, 11.34], [2.0, 8.5, 13.36], [-0.0, 7.08, 13.36], [-0.0, 5.67, 15.37], [2.0, 9.92, 15.37], [2.0, 8.5, 17.37], [0.0, 7.08, 17.37], [0.0, 5.66, 19.33], [1.98, 9.93, 19.37], [2.05, 8.48, 21.34], [0.0, 7.09, 21.36], [-0.05, 5.21, 22.85], [2.1, 9.79, 23.39], [-0.0, 10.91, 7.82], [-6.01, 9.75, 7.14], [-6.01, 8.52, 9.26], [-0.0, 12.76, 9.38], [0.0, 11.32, 11.38], [-6.01, 9.89, 11.34], [-6.01, 8.5, 13.36], [-0.0, 12.75, 13.36], [-0.0, 11.33, 15.37], [-6.01, 9.92, 15.37], [-6.01, 8.5, 17.37], [0.0, 12.75, 17.37], [-0.02, 11.37, 19.4], [-6.01, 9.95, 19.36], [1.94, 14.12, 21.29], [-0.04, 12.72, 21.52], [0.04, 11.08, 23.4], [-5.94, 9.65, 23.39], [4.0, 5.24, 7.82], [-2.01, 4.08, 7.14], [-2.0, 2.85, 9.26], [4.01, 7.09, 9.38], [4.01, 5.65, 11.38], [-2.0, 4.22, 11.34], [6.01, 8.5, 13.36], [4.01, 7.08, 13.36], [4.01, 5.67, 15.37], [-2.0, 4.25, 15.37], [-2.0, 2.83, 17.37], [4.01, 7.08, 17.37], [4.01, 5.63, 19.34], [-1.99, 4.21, 19.38], [5.96, 8.47, 21.39], [3.99, 7.03, 21.36], [3.7, 5.76, 23.41], [-2.13, 4.13, 23.45], [-0.89, 10.03, 46.62], [2.63, 9.69, 46.46], [-1.27, 6.93, 46.23], [-4.47, 7.5, 46.32], [-1.39, 6.84, 43.1], [-0.56, 10.27, 43.09], [-4.59, 7.42, 43.09], [0.27, 13.68, 42.96], [-4.61, 7.38, 39.84], [-1.11, 7.06, 39.7], [2.9, 9.9, 39.7], [-0.28, 10.52, 39.56], [2.94, 9.88, 36.51], [-4.24, 7.68, 36.37], [-0.24, 10.51, 36.37], [-3.42, 11.14, 36.23], [-0.19, 10.5, 33.18], [3.31, 10.18, 33.04], [-0.7, 7.35, 33.04], [-3.88, 7.98, 32.9], [-0.74, 7.36, 29.76], [0.06, 10.79, 29.67], [-3.9, 7.87, 29.67], [0.93, 14.26, 29.43], [-3.82, 7.77, 26.45], [-3.07, 11.23, 26.3], [1.2, 14.27, 26.23], [0.41, 11.27, 26.14], [1.78, 6.25, 46.62], [5.3, 5.91, 46.46], [1.4, 3.15, 46.23], [-1.8, 3.72, 46.32], [1.28, 3.06, 43.1], [2.12, 6.49, 43.09], [-1.92, 3.64, 43.09], [2.94, 9.9, 42.96], [-1.94, 3.6, 39.84], [1.57, 3.28, 39.7], [5.57, 6.12, 39.7], [2.39, 6.75, 39.56], [5.61, 6.1, 36.51], [-1.57, 3.9, 36.37], [2.44, 6.74, 36.37], [-0.74, 7.36, 36.23], [2.48, 6.72, 33.18], [5.98, 6.4, 33.04], [1.97, 3.57, 33.04], [-1.21, 4.2, 32.9], [1.93, 3.55, 29.84], [2.72, 6.95, 29.67], [-1.31, 4.17, 29.76], [3.52, 10.34, 29.41], [-1.13, 4.18, 26.7], [-0.4, 7.67, 26.07], [3.69, 10.31, 26.09], [3.23, 7.02, 25.79], [-3.57, 13.81, 46.62], [-0.04, 13.46, 46.46], [-3.94, 10.7, 46.23], [-7.14, 11.28, 46.32], [-4.06, 10.62, 43.1], [-3.23, 14.05, 43.09], [-7.26, 11.19, 43.09], [5.61, 6.13, 42.96], [-7.28, 11.16, 39.84], [-3.78, 10.84, 39.7], [0.23, 13.68, 39.7], [-2.95, 14.3, 39.56], [0.27, 13.66, 36.51], [-6.91, 11.46, 36.37], [-2.91, 14.29, 36.37], [1.93, 3.58, 36.23], [-2.87, 14.28, 33.18], [0.64, 13.96, 33.04], [-3.37, 11.13, 33.04], [-6.55, 11.76, 32.9], [-3.44, 11.12, 29.73], [-2.57, 14.52, 29.74], [-6.58, 11.74, 29.71], [6.25, 6.58, 29.5], [-6.69, 11.9, 26.08], [2.32, 3.78, 26.57], [6.28, 6.77, 26.37], [-2.1, 14.75, 25.91]], "relaxed_positions_A": [[4.0, 10.91, 7.82], [-2.01, 9.75, 7.14], [-2.0, 8.52, 9.26], [-4.01, 7.09, 9.38], [4.01, 11.32, 11.38], [-2.0, 9.89, 11.34], [-2.0, 8.5, 13.36], [-4.01, 7.08, 13.36], [-4.01, 5.67, 15.37], [-2.0, 9.92, 15.37], [-2.0, 8.5, 17.37], [-4.01, 7.08, 17.37], [3.99, 11.34, 19.33], [-2.0, 9.93, 19.37], [-2.0, 8.57, 21.41], [-4.06, 7.24, 21.23], [3.97, 11.02, 22.63], [-1.99, 9.74, 23.55], [-4.01, 10.91, 7.82], [-2.01, 15.41, 7.14], [-2.0, 14.18, 9.26], [-4.01, 12.76, 9.38], [-4.01, 11.32, 11.38], [-2.0, 15.56, 11.34], [-2.0, 14.17, 13.36], [-4.01, 12.75, 13.36], [-4.01, 11.33, 15.37], [-2.0, 15.58, 15.37], [-2.0, 14.17, 17.37], [-4.01, 12.75, 17.37], [-4.03, 11.33, 19.36], [-2.0, 15.54, 19.42], [-2.03, 14.13, 21.48], [-4.05, 12.74, 21.39], [-4.04, 10.87, 22.94], [5.96, 4.49, 23.3], [-0.0, 16.57, 7.82], [2.0, 4.08, 7.14], [2.0, 2.85, 9.26], [-0.0, 1.43, 9.38], [0.0, 16.99, 11.38], [2.0, 4.22, 11.34], [2.0, 2.83, 13.36], [0.0, 1.42, 13.36], [0.0, 0.0, 15.37], [2.0, 4.25, 15.37], [2.0, 2.83, 17.37], [0.0, 1.42, 17.37], [-0.03, 0.01, 19.38], [2.0, 4.24, 19.36], [1.95, 2.84, 21.39], [-0.04, 1.43, 21.35], [-7.97, 11.64, 23.58], [1.93, 4.07, 23.49], [-0.0, 5.24, 7.82], [2.0, 9.75, 7.14], [2.0, 8.52, 9.26], [-0.0, 7.09, 9.38], [0.0, 5.65, 11.38], [2.0, 9.89, 11.34], [2.0, 8.5, 13.36], [0.0, 7.08, 13.36], [0.0, 5.67, 15.37], [2.0, 9.92, 15.37], [2.0, 8.5, 17.37], [0.0, 7.08, 17.37], [-0.01, 5.66, 19.36], [1.98, 9.92, 19.37], [2.06, 8.48, 21.36], [-0.01, 7.11, 21.38], [-0.06, 5.21, 22.9], [2.11, 9.77, 23.43], [-0.0, 10.91, 7.82], [-6.01, 9.75, 7.14], [-6.01, 8.52, 9.26], [-0.0, 12.76, 9.38], [0.0, 11.32, 11.38], [-6.01, 9.89, 11.34], [-6.01, 8.5, 13.36], [0.0, 12.75, 13.36], [0.0, 11.33, 15.37], [-6.01, 9.92, 15.37], [-6.01, 8.5, 17.37], [0.0, 12.75, 17.37], [-0.02, 11.37, 19.43], [-6.05, 9.92, 19.37], [1.88, 14.24, 21.43], [-0.03, 12.71, 21.54], [0.06, 11.1, 23.46], [-6.14, 9.87, 23.48], [4.0, 5.24, 7.82], [-2.01, 4.08, 7.14], [-2.0, 2.85, 9.26], [4.01, 7.09, 9.38], [4.01, 5.65, 11.38], [-2.0, 4.22, 11.34], [6.01, 8.5, 13.36], [4.01, 7.08, 13.36], [4.01, 5.67, 15.37], [-2.0, 4.25, 15.37], [-2.0, 2.83, 17.37], [4.01, 7.08, 17.37], [4.01, 5.62, 19.36], [-2.03, 4.25, 19.37], [5.96, 8.48, 21.37], [3.99, 7.02, 21.36], [3.77, 5.68, 23.41], [-2.16, 4.15, 23.45], [-0.84, 9.8, 46.57], [2.69, 9.46, 46.42], [-1.22, 6.7, 46.19], [-4.42, 7.27, 46.27], [-1.34, 6.61, 43.06], [-0.5, 10.04, 43.04], [-4.53, 7.19, 43.04], [0.33, 13.45, 42.91], [-4.55, 7.15, 39.79], [-1.05, 6.83, 39.65], [2.96, 9.67, 39.65], [-0.22, 10.3, 39.51], [3.0, 9.66, 36.46], [-4.19, 7.45, 36.32], [-0.18, 10.29, 36.32], [-3.36, 10.91, 36.18], [-0.14, 10.27, 33.14], [3.36, 9.95, 33.0], [-0.65, 7.12, 33.0], [-3.83, 7.75, 32.86], [-0.65, 7.17, 29.78], [0.22, 10.62, 29.66], [-3.78, 7.72, 29.64], [1.09, 14.08, 29.43], [-3.66, 7.64, 26.41], [-2.82, 11.17, 26.44], [1.43, 14.33, 26.27], [0.61, 11.3, 26.15], [1.83, 6.02, 46.57], [5.36, 5.68, 46.42], [1.46, 2.92, 46.19], [-1.74, 3.49, 46.27], [1.33, 2.83, 43.06], [2.17, 6.26, 43.04], [-1.86, 3.41, 43.04], [3.0, 9.68, 42.91], [-1.88, 3.37, 39.79], [1.62, 3.06, 39.65], [5.63, 5.89, 39.65], [2.45, 6.52, 39.51], [5.67, 5.88, 36.46], [-1.52, 3.67, 36.32], [2.49, 6.51, 36.32], [-0.69, 7.13, 36.18], [2.53, 6.49, 33.14], [6.03, 6.18, 33.0], [2.03, 3.35, 33.0], [-1.15, 3.97, 32.86], [2.03, 3.4, 29.88], [2.89, 6.8, 29.59], [-1.15, 3.99, 29.72], [3.71, 10.2, 29.33], [-0.93, 4.17, 26.67], [-0.18, 7.68, 26.03], [3.9, 10.2, 26.08], [3.6, 6.96, 25.8], [-3.51, 13.58, 46.57], [0.02, 13.24, 46.42], [-3.89, 10.48, 46.19], [-7.09, 11.05, 46.27], [-4.01, 10.39, 43.06], [-3.17, 13.82, 43.04], [-7.2, 10.97, 43.04], [5.67, 5.9, 42.91], [-7.22, 10.93, 39.79], [-3.72, 10.61, 39.65], [0.28, 13.45, 39.65], [-2.9, 14.08, 39.51], [0.33, 13.43, 36.46], [-6.86, 11.23, 36.32], [-2.85, 14.06, 36.32], [1.98, 3.36, 36.18], [-2.81, 14.05, 33.14], [0.69, 13.73, 33.0], [-3.32, 10.9, 33.0], [-6.5, 11.53, 32.86], [-3.28, 10.89, 29.83], [-2.45, 14.36, 29.65], [-6.47, 11.56, 29.72], [6.44, 6.46, 29.48], [-6.15, 11.76, 26.68], [2.57, 3.7, 26.56], [6.77, 6.74, 26.3], [-1.81, 14.74, 25.69]], "largest_force_eV_per_A": 0.088}, "run_times": ["structure search with the learned potential PET-MAD and D3 (192 atoms): 250 s on 16 vCPUs (AMD EPYC).", "r²SCAN+rVV10 potentials and edges of a bulk crystal in our DFT code, 2 runs (2 to 4 atoms): 4 to 5 s each on 16 vCPUs (AMD EPYC).", "HSE06 band edges of a bulk crystal in our DFT code (2 atoms): 6 s on 16 vCPUs (AMD EPYC).", "HSE06 band edges of a bulk crystal in our DFT code (4 atoms): 37 s on 16 vCPUs (AMD EPYC).", "r²SCAN+rVV10 relaxation of a slab in our DFT code, 3 runs (84 to 192 atoms): 40 to 3,171 s each on 16 vCPUs (AMD EPYC, Intel Xeon).", "r²SCAN+rVV10 single point of a slab in our DFT code, 3 runs (84 to 192 atoms): 43 to 223 s each on 16 vCPUs (AMD EPYC, Intel Xeon)."]}